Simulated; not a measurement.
{"formula": "Y2Ag3Si", "space_group": "Fmmm", "property": "orbital make-up of the electronic states", "method": {"name": "r²SCAN, with Löwdin's projections of the states", "program": "our DFT code", "known_error": "In our tests on 61 crystals, our DFT code and VASP agreed within 0.05 eV on a centre and 1 point on a share nine times in ten, but another choice of orbitals often changes a share by 10 to 60% of itself, and typically moves a centre by 0.1 eV, or by 0.3 for an early metal's d and 0.7 for a metal's p."}, "notes": ["Our DFT code projects the states on free atoms' orbitals, made orthogonal by Löwdin's method, and our own script averages over energy, so counts and shares are approximate.", "A shell's centre is the mean energy of the middle 80% of its filled states, over all its element's atoms, and its marks are the means around their 10% and 90% points. Its count includes its share of the bonds, so a formally empty shell has one too.", "Energies are from the Fermi level, and states are counted down to −12 eV, or −17 for Y 4d and Si 3p. A shell may have gaps between its marks, so its centre is a mean and needn't be a level. Weight in a distant band can pull a mark far out, and the centre too.", "Densities of states are of both spins, and are converged to about 5%, except beside narrow peaks and in dips. Those at the Fermi level are averaged over about 0.1 eV, so beside a steep edge they take in its tail.", "The rest of the states lies in shells that aren't named, such as most elements' outer s, or in no orbital, as between the atoms. Most metals' empty p shells aren't projected on, so their neighbours' counts and shares take in part of that weight.", "The d shell of Y is wide enough to take in part of the neighbours' states, so its weight in the filled states and at the Fermi level can be too high."], "structure": {"cell": {"a": 7.168, "b": 9.083, "c": 15.75}, "sites": [["Y", "8f", 0.25, 0.25, 0.25], ["Y", "8g", 0.2425, 0, 0], ["Ag", "8i", 0, 0, 0.1727], ["Ag", "16m", 0, 0.2413, 0.4142], ["Si", "8i", 0, 0, 0.3351]], "relaxed_in": "r²SCAN", "starting_structure": "a guess, made by putting other elements into a known structure and scaling its cell"}, "values": {"filled_shells": {"Y 4d": {"electrons_per_atom": 2.1, "centre_eV": -2.23, "lower_mark_eV": -6.1, "upper_mark_eV": -0.2}, "Ag 4d": {"electrons_per_atom": 9.7, "centre_eV": -5.23, "lower_mark_eV": -6.0, "upper_mark_eV": -4.2}, "Si 3p": {"electrons_per_atom": 3.4, "centre_eV": -2.44, "lower_mark_eV": -5.6, "upper_mark_eV": -0.5}}, "states_at_the_fermi_level_per_eV_per_atom": 0.57, "mean_states_per_eV_per_atom_in_ranges_from_the_fermi_level": {"−1.5 to 0 eV": 0.53, "−0.3 to 0 eV": 0.55, "0 to 0.3 eV": 0.52, "0 to 1.5 eV": 0.54}, "shares_at_the_fermi_level_percent": {"Y 4d": 55, "Si 3p": 13, "Ag 4d": 4, "the rest": 28}, "states_at_the_fermi_level_per_eV_per_atom_of_its_element": {"Y 4d": 0.95, "Ag 4d": 0.049, "Si 3p": 0.45}}, "ground_state": {"method": "r²SCAN", "program": "our DFT code", "energy_above_hull_meV_per_atom": 87, "magnetic_order": "none"}, "notes_on_the_results": {"notes": ["Within 1.5 eV of the Fermi level the density of states, per eV and atom and averaged over about 0.1 eV, is highest (0.69) at −1.10 eV. Within 1.5 eV of the Fermi level it is lowest (0.38) at +0.35 eV."]}, "run_times": {"this_property": ["Our DFT code, r²SCAN single point with density of states (12 atoms, 7×7×7 k-mesh, 13×13×13 k-mesh for the density of states): 50 s on 16 vCPUs (AMD EPYC)."]}}